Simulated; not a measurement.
{"formula": "LiBa3RhO6", "space_group": "C2/c", "property": "magnetic ordering temperature, exchange couplings and magnons", "method": {"name": "r²SCAN fit to collinear orders' energies, with a classical Monte Carlo", "program": "The DFT code and UppASD 6.0.2", "known_error": "On insulators in our tests, it came within a quarter of the measured ordering temperature for 8 of 17, and was mostly too high."}, "notes": ["These values belong to the calculated collinear order, which may well not be the real one, and another order would have others.", "The couplings are from the energies of collinear orders, with the relaxed crystal held. 13 runs were made, in cells of up to 88 atoms. The k-meshes have 36 to 60 points.", "The Curie–Weiss temperature is much rougher than an ordering temperature, and can have the wrong sign where couplings compete.", "A coupling's neighbours are the number of such pairs that an atom of its first site has, on average.", "With the same couplings, quantum spins S would have mean-field and Curie–Weiss temperatures (S + 1)/S times as large as these classical ones.", "The remaining notes are on the crystal's structure and ground state.", "r²SCAN can choose the wrong magnetic order, or give one to a crystal that really has none."], "caution": "The crystal's structure or ground state is in some doubt; see the notes after the results.", "structure": {"cell": {"a": 9.48, "b": 10.123, "c": 7.079, "beta": 93.71}, "sites": [["Li", "4e", 0, 0.7376, 0.25], ["Ba", "4e", 0, 0.3925, 0.25], ["Ba", "8f", 0.1841, 0.0714, 0.3952], ["Rh", "4c", 0.25, 0.25, 0], ["O", "8f", 0.0794, 0.1584, 0.0552], ["O", "8f", 0.1313, 0.4054, 0.9118], ["O", "8f", 0.2207, 0.1842, 0.7305]], "relaxed_in": "r²SCAN", "starting_structure": "a guess, made by putting other elements into another crystal's structure, and relaxing or resizing it with learned potentials"}, "values": {"curie_temperature_K": null, "mean_field_temperature_K": 18, "curie_weiss_temperature_K": 18, "model_keeps_the_order": true, "magnon_bandwidth_meV": 11, "mean_spins_with_what_they_induce_μB": {"Rh": 2.0}, "chief_couplings": [{"pair": "Rh–Rh", "distance_Å": 5.73, "neighbours": 2, "J_meV": 2.23}, {"pair": "Rh–Rh", "distance_Å": 6.18, "neighbours": 4, "J_meV": -0.17}, {"pair": "Rh–Rh", "distance_Å": 6.93, "neighbours": 2, "J_meV": 0.4}]}, "ground_state": {"method": "r²SCAN", "program": "dft", "energy_above_hull_meV_per_atom": 0, "magnetic_order": "ferromagnetic", "kind_of_order_is_decided_in_this_method": false}, "notes_on_the_results": {"notes": ["They are fitted to E = −Σ J e·e over pairs of unit vectors, so a positive J favours parallel spins. There are 6 couplings, out to 7.1 Å, which take in those of longer bonds. Of the couplings, 3 are too small to tell from none, and taken as none. The fit misses the energies by 0.25 meV per spin, where those energies span 5.3 meV per spin. So large a misfit could hide weak couplings that matter, so the results are rough. In this method it is a metal, whose couplings can reach much further than these cells show, so the fit is rougher than an insulator's.", "All of one atom's couplings add up to: Rh +4.59 meV.", "In the model this order is stable against every small turn, so no spiral, canting or other order lies lower.", "In a classical Monte Carlo (UppASD) it orders at 3.4 K, against 18 K in mean field. In one direction the order has next to no stiffness, so the Monte Carlo's figure depends much on the shape of the sample that was simulated, and isn't given as a value.", "The magnons are from linear spin-wave theory without anisotropy, and some spins twist almost freely, at least in one direction, so no stiffness is given for the long waves. The higher magnons would be broadened by the electrons' spin flips.", "The remaining notes are on the crystal's structure and ground state.", "The crystal's relaxation began in space group R-3c with 22 atoms in the primitive cell, and didn't keep that symmetry.", "The magnetic order is undecided, since the lowest states are too close to rank with confidence.", "Without a U, the gap in r²SCAN of a compound with moments on an open d shell can be several times too narrow.", "The ground state leaves out spin–orbit coupling, which is strong on Rh, and can change or remove the moments, and with them the order and any gap."]}, "run_times": {"this_property": ["r²SCAN single point, 13 runs (spin-polarised): from 30 s (44 atoms, 60 k-points) to 3.1 min (88 atoms, 36 k-points) on 16 vCPUs (Intel Xeon), summing to 18 min.", "UppASD, classical Heisenberg Monte Carlo temperature scan with the model's ground state and spin waves (4 spins and 16 couplings per cell, supercells of some thousands of spins): 24 s on 16 vCPUs (AMD EPYC).", "Together these used 4.8 vCPU-hours."]}}